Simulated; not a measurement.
{"formula": "Ag6InO8(NO3)", "space_group": "Fmm2", "property": "magnetic ground state among collinear orders", "method": {"name": "r²SCAN", "program": "dft", "known_error": "On oxides and halides that come out as metals without a U in our tests, it told rightly whether a magnet has a net moment or is an antiferromagnet in 25 of 44, and gave moments to 32 of 38 that have no magnetic order. Its competing phases and elements may have used one too. Put on one zero, their energies agreed within 0.13 meV per atom in nine of ten, but about one magnetic run in fifty ended in another state."}, "notes": ["The moments are spins alone, and a site's is that within a sphere whose radius is about 0.4 of its atom's shortest bond.", "A label such as Ag2 counts that element's sites, in the structure's order.", "Without a U, r²SCAN can turn an insulating oxide or halide with moments into a metal.", "r²SCAN can give a metal moments that are too large, or that the real one lacks, and can choose the wrong order."], "structure": {"cell": {"a": 9.546, "b": 10.032, "c": 10.116}, "sites": [["Ag", "8b", 0.25, 0.25, 0], ["Ag", "8c", 0, 0.2459, 0.2449], ["Ag", "8d", 0.2463, 0, 0.7521], ["In", "4a", 0, 0, 0.4985], ["N", "4a", 0, 0, 0.0165], ["O", "4a", 0, 0, 0.1407], ["O", "8c", 0, 0.1084, 0.9559], ["O", "16e", 0.1406, 0.1344, 0.6333], ["O", "16e", 0.1421, 0.1345, 0.3661]], "relaxed_in": "r²SCAN", "starting_structure": "a guess, made by putting other elements into another crystal's structure, and relaxing or resizing it with learned potentials"}, "values": {"magnetic_order": "antiferromagnetic", "kind_of_order_is_decided_in_this_method": true, "net_moment_μB_per_formula_unit": 0.0, "site_moments_μB": {"Ag2": [0.22, -0.22], "O3": [0.07, -0.07], "O4": [0.06, -0.06]}}, "ground_state": {"method": "r²SCAN", "program": "dft", "energy_above_hull_meV_per_atom": 0}, "notes_on_the_results": {"notes": ["Spins are opposed in all of the Ag2–Ag2 pairs at 4.77 Å and in all at 4.93 Å. The spins form alternating (111) layers, 2.9 Å apart.", "This is the lowest state found from ten collinear starts. With the two compared states relaxed and with the full k-points, this state lies 4.4 meV per magnetic atom below the state without moments. The atoms that count as magnetic here are 1/3 of the Ag."]}}